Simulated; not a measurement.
{"series": "Local modes of P_Si–v_Si in zircon, ZrSiO₄, by charge", "what_changes": "the charge", "about": "These values are gathered from the members' own records, and the series may have further members that aren't given here. A pair of members is compared in the methods that have both. The methods disagree on it if two put it in opposite orders, each by more than any stated margin, and it's otherwise too close to tell if one is within that margin. Signs are counted likewise. A percentage is null where the mean size is within the margin. Agreement between methods doesn't show that they're right.", "quantities": [{"quantity": "the harmonic wavenumber of the highest local vibrational mode of the defect's light atoms and their neighbours, in cm⁻¹", "methods_and_checks": ["Plane-wave PAW DFT in VASP, by finite displacements, in cells of 64 to 224 sites. Each method relaxes the defect itself, on one fixed lattice. A mode counts as local only outside the host's phonon bands, so a defect with none may still vibrate faster than one whose mode lies in a gap between them. Another method's value is for the mode that is highest in r²SCAN, though it may not be that method's own highest. It's r²SCAN's value times their ratio, which may be from a smaller cell or fewer k-points. A small v is a vacancy. For modes of heavier atoms, r²SCAN passed a check against 45 measured lines in semiconductors, with none in an oxide. It found no mode for one. Its harmonic values of the rest were 2.0% off on average and 9% at worst, and its changes between defects in one host were 8% off, with the right sign in 269 of the 270 that were over 3%. HSE06 was about 2% off, and PBEsol and RPBE 3 to 4% too low."], "members": [{"member": "-3", "note": "In r²SCAN it lies 3% above the host's phonon bands, but so near them that the longest longitudinal optical waves, which the cell lacks, may reach it. The light atom with the largest share is P (30%), which is nearest to O at 1.53 Å and O at 1.53 Å.", "r²SCAN": 1138.0, "HSE06": 1148.0, "PBEsol": 1114.0, "RPBE": 1119.0}, {"member": "0", "note": "In r²SCAN it lies 11% above the host's phonon bands. The light atom with the largest share is O (50%), which is nearest to O at 1.31 Å and Zr at 2.17 Å.", "r²SCAN": 1229.0, "HSE06": 1331.0, "PBEsol": 1219.0, "RPBE": 1183.0}], "agreement": {"margin": 10.0, "all methods": {"on_each_member's_sign": {"agree": 2, "disagree": 0}, "on_each_pair's_order": {"agree": 1, "disagree": 0}}, "HSE06 against r²SCAN": {"on_each_member's_sign": {"agree": 2, "disagree": 0}, "on_each_pair's_order": {"agree": 1, "disagree": 0}, "mean_difference": 56.0, "mean_absolute_difference_as_percent_of_the_mean_size": 4.7, "mean_absolute_difference_in_changes_between_members_as_percent_of_their_mean_size": 101.1}, "PBEsol against r²SCAN": {"on_each_member's_sign": {"agree": 2, "disagree": 0}, "on_each_pair's_order": {"agree": 1, "disagree": 0}, "mean_difference": -17.0, "mean_absolute_difference_as_percent_of_the_mean_size": 1.4, "mean_absolute_difference_in_changes_between_members_as_percent_of_their_mean_size": 15.4}, "RPBE against r²SCAN": {"on_each_member's_sign": {"agree": 2, "disagree": 0}, "on_each_pair's_order": {"agree": 1, "disagree": 0}, "mean_difference": -32.5, "mean_absolute_difference_as_percent_of_the_mean_size": 2.7, "mean_absolute_difference_in_changes_between_members_as_percent_of_their_mean_size": 29.7}}}]}